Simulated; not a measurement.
{"series": "Paramagnetic pairs with W on a site of Hf in Hf₀.₅Zr₀.₅O₂ in hafnia's polar orthorhombic form, with Hf and Zr in alternate (001) planes, at the charge 0", "what_changes": "its partner (a small v is a vacancy)", "about": "These values are gathered from the members' own records, and the series may have further members that aren't given here. A pair of members is compared in the methods that have both. The methods disagree on it if two put it in opposite orders, each by more than any stated margin, and it's otherwise too close to tell if one is within that margin. Signs are counted likewise. A percentage is null where the mean size is within the margin. Agreement between methods doesn't show that they're right.", "quantities": [{"quantity": "the principal hyperfine coupling of ¹⁷⁷Hf, for the shell and along the axis where it's largest in HSE06, in MHz", "methods_and_checks": ["These are calculated by DFT in VASP, in HSE06, a dielectric-dependent PBE0, r²SCAN and PBEsol, all at HSE06's static structure, with no spin–orbit coupling. Even in the hybrids, a small isotropic part can be off by tens of per cent or more for that reason, as each record's tests on radicals show. Each cell has one k-point. For the same spin density a coupling goes as 1/S. Against measured couplings, HSE06's median error in size was 7% for nuclei other than transition-metal guests' own, which passed our check, and 39% for those, which missed it: d³ and d⁵ ions were too small, and the d⁷ and d⁸ ions of Co, Ni and Cu too large."], "members": [{"member": "Al_Hf, S = 1/2", "note": "a small coupling of Zr is rough; the PAW file's error in its metal's a is large", "HSE06": 3.9, "DD-PBE0": 4.04, "r²SCAN": 3.99, "PBEsol": 4.76}, {"member": "Al_Zr, S = 1/2", "note": "a small coupling of Zr is rough; the PAW file's error in its metal's a is large", "HSE06": 18.8, "DD-PBE0": 19.1, "r²SCAN": 18.7, "PBEsol": 20.6}, {"member": "F_O, S = 3/2", "note": "on site 2 of O's 4 kinds (2 Hf and 1 Zr at a mean 2.11 Å in the crystal); a small coupling of Zr is rough; the PAW file's error in its metal's a is large", "HSE06": 5.74, "DD-PBE0": 5.94, "r²SCAN": 5.62, "PBEsol": 7.3}, {"member": "Ga_Hf, S = 1/2", "note": "a small coupling of Zr is rough; the PAW file's error in its metal's a is large", "HSE06": 4.19, "DD-PBE0": 4.33, "r²SCAN": 4.24, "PBEsol": 4.92}, {"member": "H_i, S = 1/2", "note": "a small coupling of Zr is rough; the PAW file's error in its metal's a is large", "HSE06": 7.45, "DD-PBE0": 7.76, "r²SCAN": 7.63, "PBEsol": 9.58}, {"member": "La_Hf, S = 1/2", "note": "a small coupling of Zr is rough; the PAW file's error in its metal's a is large", "HSE06": 2.09, "DD-PBE0": 2.09, "r²SCAN": 2.04, "PBEsol": 1.81}, {"member": "La_Zr, S = 1/2", "note": "a small coupling of Zr is rough; the PAW file's error in its metal's a is large", "HSE06": 5.1, "DD-PBE0": 5.25, "r²SCAN": 5.2, "PBEsol": 5.89}, {"member": "N_O, S = 1/2", "note": "on site 2 of O's 4 kinds (2 Hf and 1 Zr at a mean 2.11 Å in the crystal); a small coupling of Zr is rough; the PAW file's error in its metal's a is large", "HSE06": 4.6, "DD-PBE0": 4.7, "r²SCAN": 4.43, "PBEsol": 4.87}, {"member": "Sc_Hf, S = 1/2", "note": "a small coupling of Zr is rough; the PAW file's error in its metal's a is large", "HSE06": 3.54, "DD-PBE0": 3.67, "r²SCAN": 3.73, "PBEsol": 4.24}, {"member": "Si_Hf, S = 1", "note": "a small coupling of Zr is rough; the PAW file's error in its metal's a is large", "HSE06": 3.86, "DD-PBE0": 3.96, "r²SCAN": 3.39, "PBEsol": 4.28}, {"member": "Y_Hf, S = 1/2", "note": "a small coupling of Zr is rough; the PAW file's error in its metal's a is large", "HSE06": 2.12, "DD-PBE0": 2.15, "r²SCAN": 2.09, "PBEsol": 1.88}, {"member": "Y_Zr, S = 1/2", "note": "a small coupling of Zr is rough; the PAW file's error in its metal's a is large", "HSE06": 4.81, "DD-PBE0": 4.95, "r²SCAN": 4.88, "PBEsol": 5.4}, {"member": "v_O, S = 1", "note": "on site 3 of O's 4 kinds (2 Hf and 2 Zr at a mean 2.19 Å in the crystal); a small coupling of Zr is rough; the PAW file's error in its metal's a is large", "HSE06": -9.63, "DD-PBE0": -9.11, "r²SCAN": -8.85, "PBEsol": -6.76}], "agreement": {"margin": 1.0, "all methods": {"on_each_member's_sign": {"agree": 13, "disagree": 0}, "on_each_pair's_order": {"agree": 58, "disagree": 0, "too_close_to_tell": 20}}, "DD-PBE0 against HSE06": {"on_each_member's_sign": {"agree": 13, "disagree": 0}, "on_each_pair's_order": {"agree": 59, "disagree": 0, "too_close_to_tell": 19}, "mean_difference": 0.174, "mean_absolute_difference_as_percent_of_the_mean_size": 3.0, "mean_absolute_difference_in_changes_between_members_as_percent_of_their_mean_size": 2.6}, "r²SCAN against HSE06": {"on_each_member's_sign": {"agree": 13, "disagree": 0}, "on_each_pair's_order": {"agree": 58, "disagree": 0, "too_close_to_tell": 20}, "mean_difference": 0.04, "mean_absolute_difference_as_percent_of_the_mean_size": 3.2, "mean_absolute_difference_in_changes_between_members_as_percent_of_their_mean_size": 5.2}, "PBEsol against HSE06": {"on_each_member's_sign": {"agree": 13, "disagree": 0}, "on_each_pair's_order": {"agree": 58, "disagree": 0, "too_close_to_tell": 20}, "mean_difference": 0.938, "mean_absolute_difference_as_percent_of_the_mean_size": 17.5, "mean_absolute_difference_in_changes_between_members_as_percent_of_their_mean_size": 18.7}}}, {"quantity": "the principal hyperfine coupling of ¹⁷O, for the shell and along the axis where it's largest in HSE06, in MHz", "methods_and_checks": ["These are calculated by DFT in VASP, in HSE06, a dielectric-dependent PBE0, r²SCAN and PBEsol, all at HSE06's static structure, with no spin–orbit coupling. Even in the hybrids, a small isotropic part can be off by tens of per cent or more for that reason, as each record's tests on radicals show. Each cell has one k-point. For the same spin density a coupling goes as 1/S. Against measured couplings, HSE06's median error in size was 7% for nuclei other than transition-metal guests' own, which passed our check, and 39% for those, which missed it: d³ and d⁵ ions were too small, and the d⁷ and d⁸ ions of Co, Ni and Cu too large."], "members": [{"member": "Al_Hf, S = 1/2", "note": "a small coupling of Zr is rough; the PAW file's error in its metal's a is large", "HSE06": -18.7, "DD-PBE0": -18.4, "r²SCAN": -23.0, "PBEsol": -15.2}, {"member": "Al_Zr, S = 1/2", "note": "a small coupling of Zr is rough; the PAW file's error in its metal's a is large", "HSE06": -11.8, "DD-PBE0": -11.8, "r²SCAN": -15.7, "PBEsol": -10.7}, {"member": "F_O, S = 3/2", "note": "on site 2 of O's 4 kinds (2 Hf and 1 Zr at a mean 2.11 Å in the crystal); a small coupling of Zr is rough; the PAW file's error in its metal's a is large", "HSE06": -12.4, "DD-PBE0": -12.3, "r²SCAN": -13.0, "PBEsol": -11.4}, {"member": "Ga_Hf, S = 1/2", "note": "a small coupling of Zr is rough; the PAW file's error in its metal's a is large", "HSE06": -18.0, "DD-PBE0": -17.7, "r²SCAN": -22.2, "PBEsol": -14.4}, {"member": "H_i, S = 1/2", "note": "a small coupling of Zr is rough; the PAW file's error in its metal's a is large", "HSE06": 10.9, "DD-PBE0": 10.7, "r²SCAN": 5.8, "PBEsol": 10.6}, {"member": "La_Hf, S = 1/2", "note": "a small coupling of Zr is rough; the PAW file's error in its metal's a is large", "HSE06": -23.8, "DD-PBE0": -23.3, "r²SCAN": -27.3, "PBEsol": -19.0}, {"member": "La_Zr, S = 1/2", "note": "a small coupling of Zr is rough; the PAW file's error in its metal's a is large", "HSE06": -18.2, "DD-PBE0": -18.0, "r²SCAN": -22.7, "PBEsol": -15.5}, {"member": "N_O, S = 1/2", "note": "on site 2 of O's 4 kinds (2 Hf and 1 Zr at a mean 2.11 Å in the crystal); a small coupling of Zr is rough; the PAW file's error in its metal's a is large", "HSE06": -26.0, "DD-PBE0": -26.1, "r²SCAN": -27.4, "PBEsol": -25.6}, {"member": "Sc_Hf, S = 1/2", "note": "a small coupling of Zr is rough; the PAW file's error in its metal's a is large", "HSE06": -18.2, "DD-PBE0": -17.9, "r²SCAN": -22.4, "PBEsol": -14.9}, {"member": "Si_Hf, S = 1", "note": "a small coupling of Zr is rough; the PAW file's error in its metal's a is large", "HSE06": 7.35, "DD-PBE0": 7.19, "r²SCAN": 3.16, "PBEsol": 7.11}, {"member": "Y_Hf, S = 1/2", "note": "a small coupling of Zr is rough; the PAW file's error in its metal's a is large", "HSE06": -23.7, "DD-PBE0": -23.2, "r²SCAN": -27.6, "PBEsol": -19.2}, {"member": "Y_Zr, S = 1/2", "note": "a small coupling of Zr is rough; the PAW file's error in its metal's a is large", "HSE06": -18.5, "DD-PBE0": -18.2, "r²SCAN": -23.0, "PBEsol": -15.6}, {"member": "v_O, S = 1", "note": "on site 3 of O's 4 kinds (2 Hf and 2 Zr at a mean 2.19 Å in the crystal); a small coupling of Zr is rough; the PAW file's error in its metal's a is large", "HSE06": 7.19, "DD-PBE0": 6.69, "r²SCAN": 2.87, "PBEsol": 5.88}], "agreement": {"margin": 1.0, "all methods": {"on_each_member's_sign": {"agree": 13, "disagree": 0}, "on_each_pair's_order": {"agree": 63, "disagree": 0, "too_close_to_tell": 15}}, "DD-PBE0 against HSE06": {"on_each_member's_sign": {"agree": 13, "disagree": 0}, "on_each_pair's_order": {"agree": 65, "disagree": 0, "too_close_to_tell": 13}, "mean_difference": 0.118, "mean_absolute_difference_as_percent_of_the_mean_size": 1.6, "mean_absolute_difference_in_changes_between_members_as_percent_of_their_mean_size": 2.5}, "r²SCAN against HSE06": {"on_each_member's_sign": {"agree": 13, "disagree": 0}, "on_each_pair's_order": {"agree": 63, "disagree": 0, "too_close_to_tell": 15}, "mean_difference": -3.74, "mean_absolute_difference_as_percent_of_the_mean_size": 22.6, "mean_absolute_difference_in_changes_between_members_as_percent_of_their_mean_size": 9.1}, "PBEsol against HSE06": {"on_each_member's_sign": {"agree": 13, "disagree": 0}, "on_each_pair's_order": {"agree": 65, "disagree": 0, "too_close_to_tell": 13}, "mean_difference": 2.0, "mean_absolute_difference_as_percent_of_the_mean_size": 13.8, "mean_absolute_difference_in_changes_between_members_as_percent_of_their_mean_size": 17.2}}}, {"quantity": "the principal hyperfine coupling of ⁹¹Zr, for the shell and along the axis where it's largest in HSE06, in MHz", "methods_and_checks": ["These are calculated by DFT in VASP, in HSE06, a dielectric-dependent PBE0, r²SCAN and PBEsol, all at HSE06's static structure, with no spin–orbit coupling. Even in the hybrids, a small isotropic part can be off by tens of per cent or more for that reason, as each record's tests on radicals show. Each cell has one k-point. For the same spin density a coupling goes as 1/S. Against measured couplings, HSE06's median error in size was 7% for nuclei other than transition-metal guests' own, which passed our check, and 39% for those, which missed it: d³ and d⁵ ions were too small, and the d⁷ and d⁸ ions of Co, Ni and Cu too large."], "members": [{"member": "Al_Hf, S = 1/2", "note": "a small coupling of Zr is rough; the PAW file's error in its metal's a is large", "HSE06": -11.4, "DD-PBE0": -11.9, "r²SCAN": -10.9, "PBEsol": -14.0}, {"member": "Al_Zr, S = 1/2", "note": "a small coupling of Zr is rough; the PAW file's error in its metal's a is large", "HSE06": -9.93, "DD-PBE0": -10.1, "r²SCAN": -9.13, "PBEsol": -11.5}, {"member": "F_O, S = 3/2", "note": "on site 2 of O's 4 kinds (2 Hf and 1 Zr at a mean 2.11 Å in the crystal); a small coupling of Zr is rough; the PAW file's error in its metal's a is large", "HSE06": -6.92, "DD-PBE0": -6.93, "r²SCAN": -6.13, "PBEsol": -7.72}, {"member": "Ga_Hf, S = 1/2", "note": "a small coupling of Zr is rough; the PAW file's error in its metal's a is large", "HSE06": -11.4, "DD-PBE0": -11.7, "r²SCAN": -10.7, "PBEsol": -13.4}, {"member": "H_i, S = 1/2", "note": "a small coupling of Zr is rough; the PAW file's error in its metal's a is large", "HSE06": -9.98, "DD-PBE0": -10.2, "r²SCAN": -9.14, "PBEsol": -11.3}, {"member": "La_Hf, S = 1/2", "note": "a small coupling of Zr is rough; the PAW file's error in its metal's a is large", "HSE06": -9.17, "DD-PBE0": -9.74, "r²SCAN": -8.62, "PBEsol": -10.8}, {"member": "La_Zr, S = 1/2", "note": "a small coupling of Zr is rough; the PAW file's error in its metal's a is large", "HSE06": -9.77, "DD-PBE0": -10.2, "r²SCAN": -9.17, "PBEsol": -11.6}, {"member": "N_O, S = 1/2", "note": "on site 2 of O's 4 kinds (2 Hf and 1 Zr at a mean 2.11 Å in the crystal); a small coupling of Zr is rough; the PAW file's error in its metal's a is large", "HSE06": -18.5, "DD-PBE0": -18.8, "r²SCAN": -16.6, "PBEsol": -21.2}, {"member": "Sc_Hf, S = 1/2", "note": "a small coupling of Zr is rough; the PAW file's error in its metal's a is large", "HSE06": -12.4, "DD-PBE0": -12.9, "r²SCAN": -11.5, "PBEsol": -14.0}, {"member": "Si_Hf, S = 1", "note": "a small coupling of Zr is rough; the PAW file's error in its metal's a is large", "HSE06": -9.23, "DD-PBE0": -9.4, "r²SCAN": -8.22, "PBEsol": -10.5}, {"member": "Y_Hf, S = 1/2", "note": "a small coupling of Zr is rough; the PAW file's error in its metal's a is large", "HSE06": -8.67, "DD-PBE0": -8.68, "r²SCAN": -8.02, "PBEsol": -9.97}, {"member": "Y_Zr, S = 1/2", "note": "a small coupling of Zr is rough; the PAW file's error in its metal's a is large", "HSE06": -11.8, "DD-PBE0": -11.6, "r²SCAN": -10.6, "PBEsol": -13.4}, {"member": "v_O, S = 1", "note": "on site 3 of O's 4 kinds (2 Hf and 2 Zr at a mean 2.19 Å in the crystal); a small coupling of Zr is rough; the PAW file's error in its metal's a is large", "HSE06": 17.1, "DD-PBE0": 15.7, "r²SCAN": 15.2, "PBEsol": 11.1}], "agreement": {"margin": 1.0, "all methods": {"on_each_member's_sign": {"agree": 13, "disagree": 0}, "on_each_pair's_order": {"agree": 60, "disagree": 0, "too_close_to_tell": 18}}, "DD-PBE0 against HSE06": {"on_each_member's_sign": {"agree": 13, "disagree": 0}, "on_each_pair's_order": {"agree": 60, "disagree": 0, "too_close_to_tell": 18}, "mean_difference": -0.337, "mean_absolute_difference_as_percent_of_the_mean_size": 3.3, "mean_absolute_difference_in_changes_between_members_as_percent_of_their_mean_size": 6.0}, "r²SCAN against HSE06": {"on_each_member's_sign": {"agree": 13, "disagree": 0}, "on_each_pair's_order": {"agree": 60, "disagree": 0, "too_close_to_tell": 18}, "mean_difference": 0.657, "mean_absolute_difference_as_percent_of_the_mean_size": 8.4, "mean_absolute_difference_in_changes_between_members_as_percent_of_their_mean_size": 11.1}, "PBEsol against HSE06": {"on_each_member's_sign": {"agree": 13, "disagree": 0}, "on_each_pair's_order": {"agree": 60, "disagree": 0, "too_close_to_tell": 18}, "mean_difference": -2.02, "mean_absolute_difference_as_percent_of_the_mean_size": 17.9, "mean_absolute_difference_in_changes_between_members_as_percent_of_their_mean_size": 17.4}}}]}